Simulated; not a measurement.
{"series": "Local modes of Al_Si–H_i(0) across hosts", "what_changes": "the host", "about": "These values are gathered from the members' own records, and the series may have further members that aren't given here. A pair of members is compared in the methods that have both. The methods disagree on it if two put it in opposite orders, each by more than any stated margin, and it's otherwise too close to tell if one is within that margin. Signs are counted likewise. A percentage is null where the mean size is within the margin. Agreement between methods doesn't show that they're right.", "quantities": [{"quantity": "the harmonic wavenumber of the highest local vibrational mode of the defect's light atoms and their neighbours, in cm⁻¹", "methods_and_checks": ["Plane-wave PAW DFT in VASP, by finite displacements, in cells of 64 to 224 sites. Each method relaxes the defect itself, on one fixed lattice. A mode counts as local only outside the host's phonon bands, so a defect with none may still vibrate faster than one whose mode lies in a gap between them. Another method's value is for the mode that is highest in r²SCAN, though it may not be that method's own highest. It's r²SCAN's value times their ratio, which may be from a smaller cell or fewer k-points. A small v is a vacancy. For modes of H, r²SCAN passed a check against 43 measured lines, mostly stretches, in Si, Ge, III–V and II–VI compounds and oxides. Taking the anharmonic fundamental where one is given, it was 3.3% off on average and 12% at worst, and its changes between defects in one host were 15% off, with the right sign in all 61 that were over 3%. Ten of those stretches have only a harmonic value, which was 5% too high on average. With the same anharmonic shifts, HSE06 was about 4% off (mostly too high), PBEsol 6% (mostly too low) and RPBE 3%."], "members": [{"member": "3C-SiC", "note": "In r²SCAN it lies 194% above the host's phonon bands. The light atom with the largest share is H (93%), which is nearest to C at 1.10 Å and Al at 1.69 Å.", "r²SCAN": 2840.0, "HSE06": 2866.0, "PBEsol": 2617.0, "RPBE": 2719.0}, {"member": "4H-SiC", "note": "In r²SCAN it lies 211% above the host's phonon bands. The light atom with the largest share is H (93%), which is nearest to C at 1.10 Å and Al at 1.71 Å.", "r²SCAN": 2976.0, "HSE06": 2971.0, "RPBE": 2800.0}, {"member": "hafnon, HfSiO₄", "note": "In r²SCAN it lies 203% above the host's phonon bands. The light atom with the largest share is H (94%), which is nearest to O at 0.98 Å and Hf at 2.48 Å.", "r²SCAN": 3384.0, "HSE06": 3459.0, "PBEsol": 3115.0, "RPBE": 3254.0}, {"member": "orthorhombic Si₂N₂O", "note": "In r²SCAN it lies 173% above the host's phonon bands. The light atom with the largest share is H (94%), which is nearest to N at 1.03 Å.", "r²SCAN": 3302.0, "HSE06": 3356.0, "PBEsol": 3194.0, "RPBE": 3265.0}, {"member": "silicon", "note": "In r²SCAN it lies 332% above the host's phonon bands. The light atom with the largest share is H (98%), which is nearest to Si at 1.51 Å and Al at 1.70 Å.", "r²SCAN": 2242.0, "HSE06": 2247.0, "PBEsol": 1967.0, "RPBE": 2098.0}, {"member": "zircon, ZrSiO₄", "note": "In r²SCAN it lies 206% above the host's phonon bands. The light atom with the largest share is H (94%), which is nearest to O at 0.99 Å and Zr at 2.50 Å.", "r²SCAN": 3378.0, "HSE06": 3459.0, "PBEsol": 3110.0, "RPBE": 3257.0}, {"member": "α-quartz SiO₂", "note": "In r²SCAN it lies 187% above the host's phonon bands. The light atom with the largest share is H (94%), which is nearest to O at 0.98 Å.", "r²SCAN": 3519.0, "HSE06": 3583.0, "PBEsol": 3315.0, "RPBE": 3455.0}, {"member": "β-Si₃N₄", "note": "In r²SCAN it lies 141% above the host's phonon bands. The light atom with the largest share is H (93%), which is nearest to N at 1.06 Å.", "r²SCAN": 2702.0, "HSE06": 2778.0, "PBEsol": 2458.0, "RPBE": 2620.0}], "agreement": {"margin": 10.0, "all methods": {"on_each_member's_sign": {"agree": 8, "disagree": 0}, "on_each_pair's_order": {"agree": 25, "disagree": 2, "too_close_to_tell": 1}}, "HSE06 against r²SCAN": {"on_each_member's_sign": {"agree": 8, "disagree": 0}, "on_each_pair's_order": {"agree": 27, "disagree": 0, "too_close_to_tell": 1}, "mean_difference": 47.0, "mean_absolute_difference_as_percent_of_the_mean_size": 1.6, "mean_absolute_difference_in_changes_between_members_as_percent_of_their_mean_size": 7.8}, "RPBE against r²SCAN": {"on_each_member's_sign": {"agree": 8, "disagree": 0}, "on_each_pair's_order": {"agree": 25, "disagree": 1, "too_close_to_tell": 2}, "mean_difference": -109.0, "mean_absolute_difference_as_percent_of_the_mean_size": 3.6, "mean_absolute_difference_in_changes_between_members_as_percent_of_their_mean_size": 10.6}, "PBEsol against r²SCAN": {"on_each_member's_sign": {"agree": 7, "disagree": 0}, "on_each_pair's_order": {"agree": 18, "disagree": 2, "too_close_to_tell": 1}, "mean_difference": -227.0, "mean_absolute_difference_as_percent_of_the_mean_size": 7.4, "mean_absolute_difference_in_changes_between_members_as_percent_of_their_mean_size": 11.8}}}]}